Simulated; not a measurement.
{"series": "Domain walls in Zr₀.₇₅Hf₀.₂₅O₂ (ordered, with one Hf in each 12-atom cell), on its own relaxed lattice", "what_changes": "the wall", "about": "These values are gathered from the members' own records, and the series may have further members that aren't given here. A pair of members is compared in the methods that have both. The methods disagree on it if two put it in opposite orders, each by more than any stated margin, and it's otherwise too close to tell if one is within that margin. Signs are counted likewise. A percentage is null where the mean size is within the margin. Agreement between methods doesn't show that they're right.", "quantities": [{"quantity": "the wall's energy, in mJ/m²", "methods_and_checks": ["Plane-wave PAW DFT at 0 K in the DFT code. r²SCAN+rVV10, r²SCAN and PBEsol each have their own structures, and the LDA and HSE06 are single points on the first's, scaled to their own lattices. No directly measured wall energy was found to check these against."], "members": [{"member": "180° wall on (010), with the tetragonal pattern kept and the polar layers in register, moving so that each oxygen stays within its own tetrahedron of cations", "r²SCAN+rVV10": 349.6, "r²SCAN": 319.2, "PBEsol": 335.5, "LDA": 376.8, "HSE06": 311.5}, {"member": "180° wall on (010), with the tetragonal pattern kept and the polar layers shifted by half a cell, moving so that each oxygen stays within its own tetrahedron of cations", "note": "In r²SCAN+rVV10: The cell's two walls aren't alike, so the energy rests on their mean, while the step is one's.", "r²SCAN+rVV10": 309.8, "r²SCAN": 287.5, "PBEsol": 292.6, "LDA": 313.5, "HSE06": 276.3}, {"member": "180° wall on (010), with the tetragonal pattern reversed and the polar layers in register, which is locally Pbca, moving so that the threefold oxygens pass through the cations' plane, into the next tetrahedron along c", "r²SCAN+rVV10": -26.4, "r²SCAN": -14.9, "PBEsol": -20.4, "LDA": -28.5, "HSE06": -8.0}, {"member": "180° wall on (010), with the tetragonal pattern reversed and the polar layers shifted by half a cell, moving so that each oxygen stays within its own tetrahedron of cations", "note": "In r²SCAN+rVV10: The cell's two walls aren't alike, so the energy rests on their mean, while the step is one's. In r²SCAN: The cell's two walls aren't alike, so the energy rests on their mean, while the step is one's. In PBEsol: The cell's two walls aren't alike, so the energy rests on their mean, while the step is one's. ", "r²SCAN+rVV10": 263.0, "r²SCAN": 258.0, "PBEsol": 251.1, "LDA": 256.4, "HSE06": 258.9}, {"member": "180° wall on (100), with the tetragonal pattern kept and the polar layers in register, moving so that each oxygen stays within its own tetrahedron of cations", "note": "In r²SCAN+rVV10: The cell's two walls aren't alike, so the energy rests on their mean, while the step is one's.", "r²SCAN+rVV10": 232.5, "r²SCAN": 206.8, "PBEsol": 203.2, "LDA": 224.9, "HSE06": 182.5}, {"member": "180° wall on (100), with the tetragonal pattern kept and the polar layers shifted by half a cell, moving so that each oxygen stays within its own tetrahedron of cations", "note": "In r²SCAN+rVV10: Even in the middles of the domains, atoms lie up to 0.06 Å from the perfect crystal's places, so the two walls may feel each other. In r²SCAN: Even in the middles of the domains, atoms lie up to 0.06 Å from the perfect crystal's places, so the two walls may feel each other. In PBEsol: Even in the middles of the domains, atoms lie up to 0.05 Å from the perfect crystal's places, so the two walls may feel each other.", "r²SCAN+rVV10": 406.3, "r²SCAN": 355.1, "PBEsol": 383.2, "LDA": 442.2, "HSE06": 336.7}, {"member": "180° wall on (100), with the tetragonal pattern reversed and the polar layers in register, moving so that the threefold oxygens pass through the cations' plane, into the next tetrahedron along c", "note": "The functionals' separate relaxations may have ended in unlike forms of the wall, so part of their spread may come from the search.", "r²SCAN+rVV10": 233.8, "r²SCAN": 264.7, "PBEsol": 233.5, "LDA": 231.5, "HSE06": 287.9}, {"member": "180° wall on (110), a twin that exchanges a and b, by the operation (b,−a,−c), moving so that each oxygen stays within its own tetrahedron of cations", "note": "In r²SCAN+rVV10: The cell's two walls aren't alike, so the energy rests on their mean, while the step is one's. In r²SCAN: The cell's two walls aren't alike, so the energy rests on their mean, while the step is one's. In PBEsol: The cell's two walls aren't alike, so the energy rests on their mean, while the step is one's.", "r²SCAN+rVV10": 526.1, "r²SCAN": 497.6, "PBEsol": 488.3, "LDA": 525.5, "HSE06": 483.3}, {"member": "180° wall on (110), with the tetragonal pattern kept and the polar layers in register, moving so that each oxygen stays within its own tetrahedron of cations", "note": "In r²SCAN+rVV10: The cell's two walls aren't alike, so the energy rests on their mean, while the step is one's.", "r²SCAN+rVV10": 314.2, "r²SCAN": 293.4, "PBEsol": 294.3, "LDA": 311.9, "HSE06": 280.6}, {"member": "180° wall on (110), with the tetragonal pattern kept and the polar layers shifted by half a cell, moving so that each oxygen stays within its own tetrahedron of cations", "note": "In r²SCAN+rVV10: The cell's two walls aren't alike, so the energy rests on their mean, while the step is one's. In r²SCAN: The cell's two walls aren't alike, so the energy rests on their mean, while the step is one's. In PBEsol: The cell's two walls aren't alike, so the energy rests on their mean, while the step is one's.", "r²SCAN+rVV10": 366.7, "r²SCAN": 335.1, "PBEsol": 347.3, "LDA": 378.9, "HSE06": 322.3}, {"member": "180° wall on (110), with the tetragonal pattern reversed and the polar layers in register, moving so that the threefold oxygens pass through the cations' plane, into the next tetrahedron along c", "r²SCAN+rVV10": 151.6, "r²SCAN": 167.0, "PBEsol": 150.0, "LDA": 149.8, "HSE06": 189.1}, {"member": "head-to-tail 90° wall on (011), a twin that exchanges b and c, by the operation (−a,c,b), moving so that each oxygen stays within its own tetrahedron of cations", "r²SCAN+rVV10": 546.6, "r²SCAN": 528.2, "PBEsol": 507.0, "LDA": 527.0, "HSE06": 523.6}, {"member": "head-to-tail 90° wall on (101), a twin that exchanges a and c, by the operation (c,−b,a), moving so that each oxygen stays within its own tetrahedron of cations", "r²SCAN+rVV10": 600.4, "r²SCAN": 576.4, "PBEsol": 553.7, "LDA": 580.5, "HSE06": 566.3}], "agreement": {"margin": 2.0, "all methods": {"on_each_member's_sign": {"agree": 13, "disagree": 0}, "on_each_pair's_order": {"agree": 71, "disagree": 4, "too_close_to_tell": 3}}, "r²SCAN against r²SCAN+rVV10": {"on_each_member's_sign": {"agree": 13, "disagree": 0}, "on_each_pair's_order": {"agree": 76, "disagree": 1, "too_close_to_tell": 1}, "mean_difference": -15.4, "mean_absolute_difference_as_percent_of_the_mean_size": 7.3, "mean_absolute_difference_in_changes_between_members_as_percent_of_their_mean_size": 12.8}, "PBEsol against r²SCAN+rVV10": {"on_each_member's_sign": {"agree": 13, "disagree": 0}, "on_each_pair's_order": {"agree": 76, "disagree": 0, "too_close_to_tell": 2}, "mean_difference": -19.6, "mean_absolute_difference_as_percent_of_the_mean_size": 6.2, "mean_absolute_difference_in_changes_between_members_as_percent_of_their_mean_size": 9.5}, "LDA against r²SCAN+rVV10": {"on_each_member's_sign": {"agree": 13, "disagree": 0}, "on_each_pair's_order": {"agree": 75, "disagree": 0, "too_close_to_tell": 3}, "mean_difference": 1.25, "mean_absolute_difference_as_percent_of_the_mean_size": 3.3, "mean_absolute_difference_in_changes_between_members_as_percent_of_their_mean_size": 8.9}, "HSE06 against r²SCAN+rVV10": {"on_each_member's_sign": {"agree": 13, "disagree": 0}, "on_each_pair's_order": {"agree": 73, "disagree": 4, "too_close_to_tell": 1}, "mean_difference": -20.2, "mean_absolute_difference_as_percent_of_the_mean_size": 11.2, "mean_absolute_difference_in_changes_between_members_as_percent_of_their_mean_size": 20.6}}}, {"quantity": "the barrier to one step of the whole wall, in mJ/m²", "methods_and_checks": ["Plane-wave PAW DFT at 0 K in the DFT code. r²SCAN+rVV10, r²SCAN and PBEsol each have their own structures, and the LDA and HSE06 are single points on the first's, scaled to their own lattices. These barriers are for a periodic cell, and none has been checked against a measurement. In AlN eight defects' effects on one changed by 100% of their mean size, on average, in a cell of twice the area."], "members": [{"member": "180° wall on (010), with the tetragonal pattern kept and the polar layers in register, moving so that each oxygen stays within its own tetrahedron of cations", "note": "The LDA's value may leave out a well halfway through the step.", "r²SCAN+rVV10": 28.5, "r²SCAN": 30.8, "PBEsol": 27.2, "LDA": 19.1, "HSE06": 26.7}, {"member": "180° wall on (010), with the tetragonal pattern kept and the polar layers shifted by half a cell, moving so that each oxygen stays within its own tetrahedron of cations", "note": "In r²SCAN+rVV10: The cell's two walls aren't alike, so the energy rests on their mean, while the step is one's.", "r²SCAN+rVV10": 68.3, "r²SCAN": 64.3, "PBEsol": 70.1, "LDA": 63.9, "HSE06": 71.0}, {"member": "180° wall on (010), with the tetragonal pattern reversed and the polar layers in register, which is locally Pbca, moving so that the threefold oxygens pass through the cations' plane, into the next tetrahedron along c", "note": "The barrier counts from the wall's own form, and a band can pass a monoclinic layer that lies lower than its images show.", "r²SCAN": 217.5, "PBEsol": 209.9, "LDA": 222.4, "HSE06": 239.7}, {"member": "180° wall on (010), with the tetragonal pattern reversed and the polar layers shifted by half a cell, moving so that each oxygen stays within its own tetrahedron of cations", "note": "In r²SCAN+rVV10: The cell's two walls aren't alike, so the energy rests on their mean, while the step is one's. In r²SCAN: The cell's two walls aren't alike, so the energy rests on their mean, while the step is one's. In PBEsol: The cell's two walls aren't alike, so the energy rests on their mean, while the step is one's. In r²SCAN: The band didn't converge, so no barrier that rests on it is given. A step of this wall has several routes, often within about a tenth of each other, which the methods rank differently. All follow the main method's here, so another's own barrier can be lower, the LDA's perhaps by a third.", "r²SCAN+rVV10": 435.0, "PBEsol": 421.1, "LDA": 478.6, "HSE06": 397.5}, {"member": "180° wall on (100), with the tetragonal pattern kept and the polar layers in register, moving so that each oxygen stays within its own tetrahedron of cations", "note": "In r²SCAN+rVV10: The cell's two walls aren't alike, so the energy rests on their mean, while the step is one's.", "r²SCAN+rVV10": 93.2, "r²SCAN": 97.4, "PBEsol": 100.3, "LDA": 101.5, "HSE06": 98.3}, {"member": "180° wall on (100), with the tetragonal pattern kept and the polar layers shifted by half a cell, moving so that each oxygen stays within its own tetrahedron of cations", "note": "In r²SCAN+rVV10: Even in the middles of the domains, atoms lie up to 0.06 Å from the perfect crystal's places, so the two walls may feel each other. In r²SCAN: Even in the middles of the domains, atoms lie up to 0.06 Å from the perfect crystal's places, so the two walls may feel each other. In PBEsol: Even in the middles of the domains, atoms lie up to 0.05 Å from the perfect crystal's places, so the two walls may feel each other. So flat a band is near the limit of its relaxation. ", "r²SCAN+rVV10": 12.1, "r²SCAN": 8.3, "PBEsol": 12.9, "LDA": 20.5}, {"member": "180° wall on (100), with the tetragonal pattern reversed and the polar layers in register, moving so that the threefold oxygens pass through the cations' plane, into the next tetrahedron along c", "note": "The functionals' separate relaxations may have ended in unlike forms of the wall, so part of their spread may come from the search. In r²SCAN: The band passes a form that lies at least 8 meV below both its ends (11% of its height), which the values leave out.", "r²SCAN+rVV10": 52.7, "r²SCAN": 43.9, "PBEsol": 50.7, "LDA": 60.0, "HSE06": 48.0}, {"member": "180° wall on (110), a twin that exchanges a and b, by the operation (b,−a,−c), moving so that each oxygen stays within its own tetrahedron of cations", "note": "In r²SCAN+rVV10: The cell's two walls aren't alike, so the energy rests on their mean, while the step is one's. In r²SCAN: The cell's two walls aren't alike, so the energy rests on their mean, while the step is one's. In PBEsol: The cell's two walls aren't alike, so the energy rests on their mean, while the step is one's.", "r²SCAN+rVV10": 59.3, "r²SCAN": 62.8, "PBEsol": 60.9, "LDA": 42.6, "HSE06": 66.2}, {"member": "180° wall on (110), with the tetragonal pattern kept and the polar layers in register, moving so that each oxygen stays within its own tetrahedron of cations", "note": "In r²SCAN+rVV10: The cell's two walls aren't alike, so the energy rests on their mean, while the step is one's.", "r²SCAN+rVV10": 52.9, "r²SCAN": 49.1, "PBEsol": 54.3, "LDA": 58.9, "HSE06": 49.8}, {"member": "180° wall on (110), with the tetragonal pattern kept and the polar layers shifted by half a cell, moving so that each oxygen stays within its own tetrahedron of cations", "note": "In r²SCAN+rVV10: The cell's two walls aren't alike, so the energy rests on their mean, while the step is one's. In r²SCAN: The cell's two walls aren't alike, so the energy rests on their mean, while the step is one's. In PBEsol: The cell's two walls aren't alike, so the energy rests on their mean, while the step is one's.", "r²SCAN+rVV10": 22.2, "r²SCAN": 18.9, "PBEsol": 23.0, "LDA": 29.4, "HSE06": 17.7}, {"member": "180° wall on (110), with the tetragonal pattern reversed and the polar layers in register, moving so that the threefold oxygens pass through the cations' plane, into the next tetrahedron along c", "r²SCAN+rVV10": 57.1, "r²SCAN": 58.1, "PBEsol": 56.9, "LDA": 61.2, "HSE06": 58.1}, {"member": "head-to-tail 90° wall on (011), a twin that exchanges b and c, by the operation (−a,c,b), moving so that each oxygen stays within its own tetrahedron of cations", "r²SCAN+rVV10": 145.2, "r²SCAN": 137.0, "PBEsol": 134.0, "LDA": 136.7, "HSE06": 124.0}, {"member": "head-to-tail 90° wall on (101), a twin that exchanges a and c, by the operation (c,−b,a), moving so that each oxygen stays within its own tetrahedron of cations", "r²SCAN+rVV10": 64.3, "r²SCAN": 60.1, "PBEsol": 56.2, "LDA": 55.2, "HSE06": 46.2}]}]}